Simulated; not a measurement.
{"series": "Adsorption of RuCpEt(CO)2 on TiN(111)", "what_changes": "how the surface is ended", "about": "These values are gathered from the members' own records, and the series may have further members that aren't given here. A pair of members is compared in the methods that have both. The methods disagree on it if two put it in opposite orders, each by more than any stated margin, and it's otherwise too close to tell if one is within that margin. Signs are counted likewise. A percentage is null where the mean size is within the margin. Agreement between methods doesn't show that they're right.", "quantities": [{"quantity": "adsorption energy, in eV", "methods_and_checks": ["Plane-wave PAW DFT, with one adsorbate in a periodic slab's cell. A learned potential proposed the poses, r²SCAN+rVV10 relaxed the best, and the other functionals took its lowest structure, which they relaxed again on metals and left as it was elsewhere, so another form may be lower in them. Each value is for the lowest structure found in which the adsorbate stays whole, counted from the clean slab and the free adsorbate, and is negative for binding. A member that reacted in every start, or in effect in its lowest structure, is missing. Reactions weren't searched for and no barrier was calculated, so a member with no remark on a lower product may be only metastable too. Members can also differ in their cell, as each one's coverage shows, and unlike surfaces in their slab's thickness and in how fully they're ended."], "members": [{"member": "TiN(111), with a full layer of NH in the places of the next N", "note": "1.1 per nm²; no bond to the surface; its class is unchecked against measurements", "r²SCAN+rVV10": -0.74, "rev-vdW-DF2": -0.62, "vdW-DF2": -0.63}, {"member": "TiN(111), with a full layer of O in the places of the next N", "note": "1.1 per nm²; no bond to the surface; its class is unchecked against measurements", "r²SCAN+rVV10": -0.65, "rev-vdW-DF2": -0.55, "vdW-DF2": -0.6}, {"member": "TiN(111), with a full layer of O in the places of the next N, and H on one O in three", "note": "1.1 per nm²; hydrogen-bonded; its class is unchecked against measurements", "r²SCAN+rVV10": -0.97, "rev-vdW-DF2": -0.81, "vdW-DF2": -0.78}], "agreement": {"margin": 0.05, "all methods": {"on_each_member's_sign": {"agree": 3, "disagree": 0}, "on_each_pair's_order": {"agree": 2, "disagree": 0, "too_close_to_tell": 1}}, "rev-vdW-DF2 against r²SCAN+rVV10": {"on_each_member's_sign": {"agree": 3, "disagree": 0}, "on_each_pair's_order": {"agree": 3, "disagree": 0}, "mean_difference": 0.127, "mean_absolute_difference_as_percent_of_the_mean_size": 16.1, "mean_absolute_difference_in_changes_between_members_as_percent_of_their_mean_size": 18.7}, "vdW-DF2 against r²SCAN+rVV10": {"on_each_member's_sign": {"agree": 3, "disagree": 0}, "on_each_pair's_order": {"agree": 2, "disagree": 0, "too_close_to_tell": 1}, "mean_difference": 0.117, "mean_absolute_difference_as_percent_of_the_mean_size": 14.8, "mean_absolute_difference_in_changes_between_members_as_percent_of_their_mean_size": 43.7}}}]}